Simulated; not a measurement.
{"formula": "Mn2Co5Ga3", "space_group": "R-3m", "property": "orbital make-up of the electronic states", "method": {"name": "r²SCAN, with Löwdin's projections of the states", "program": "our DFT code", "known_error": "In our tests on 61 crystals, our DFT code and VASP agreed within 0.05 eV on a centre and 1 point on a share nine times in ten, but another choice of orbitals often changes a share by 10 to 60% of itself, and typically moves a centre by 0.1 eV, or by 0.3 for an early metal's d and 0.7 for a metal's p."}, "notes": ["Our DFT code projects the states on free atoms' orbitals, made orthogonal by Löwdin's method, and our own script averages over energy, so counts and shares are approximate.", "A shell's centre is the mean energy of the middle 80% of its filled states, over all its element's atoms, and its marks are the means around their 10% and 90% points. Its count includes its share of the bonds, so a formally empty shell has one too.", "Energies are from the Fermi level, and states are counted down to −12 eV, or −17 for Ga 4s and Ga 4p. A shell may have gaps between its marks, so its centre is a mean and needn't be a level. Weight in a distant band can pull a mark far out, and the centre too.", "Densities of states are of both spins, and are converged to about 5%, except beside narrow peaks and in dips. Those at the Fermi level are averaged over about 0.1 eV, so beside a steep edge they take in its tail.", "The rest of the states lies in shells that aren't named, such as most elements' outer s, or in no orbital, as between the atoms. Most metals' empty p shells aren't projected on, so their neighbours' counts and shares take in part of that weight.", "The remaining notes are on the crystal's structure and ground state.", "r²SCAN can give a metal moments that are too large, or that the real one lacks, and can choose the wrong order."], "caution": "The crystal's structure or ground state is in some doubt; see the notes after the results.", "structure": {"cell": {"a": 4.031, "c": 49.506}, "sites": [["Mn", "6c", 0, 0, 0.0996], ["Mn", "6c", 0, 0, 0.2989], ["Co", "6c", 0, 0, 0.0497], ["Co", "6c", 0, 0, 0.1505], ["Co", "6c", 0, 0, 0.25], ["Co", "6c", 0, 0, 0.3492], ["Co", "6c", 0, 0, 0.4509], ["Ga", "3a", 0, 0, 0], ["Ga", "3b", 0, 0, 0.5], ["Ga", "6c", 0, 0, 0.2015], ["Ga", "6c", 0, 0, 0.4002]], "relaxed_in": "r²SCAN", "starting_structure": "a guess, made by putting other elements into another crystal's structure, and relaxing or resizing it with learned potentials"}, "values": {"filled_shells": {"Mn 3d": {"electrons_per_atom": 5.7, "centre_eV": -2.35, "lower_mark_eV": -4.4, "upper_mark_eV": -0.8}, "Co 3d": {"electrons_per_atom": 7.9, "centre_eV": -1.81, "lower_mark_eV": -3.8, "upper_mark_eV": -0.6}, "Ga 4s": {"electrons_per_atom": 1.2, "centre_eV": -7.57, "lower_mark_eV": -9.8, "upper_mark_eV": -3.6}, "Ga 4p": {"electrons_per_atom": 2.6, "centre_eV": -3.95, "lower_mark_eV": -7.4, "upper_mark_eV": -1.4}}, "states_at_the_fermi_level_per_eV_per_atom": 0.45, "mean_states_per_eV_per_atom_in_ranges_from_the_fermi_level": {"−1.5 to 0 eV": 1.63, "−0.3 to 0 eV": 0.51, "0 to 0.3 eV": 0.49, "0 to 1.5 eV": 0.37}, "shares_at_the_fermi_level_percent": {"Co 3d": 61, "Mn 3d": 18, "Ga 4p": 12, "Ga 4s": 1, "the rest": 7}, "states_at_the_fermi_level_per_eV_per_atom_of_its_element": {"Mn 3d": 0.41, "Co 3d": 0.55, "Ga 4s": 0.02, "Ga 4p": 0.18}}, "ground_state": {"method": "r²SCAN", "program": "our DFT code", "energy_above_hull_meV_per_atom": 0, "magnetic_order": "antiferromagnetic", "kind_of_order_is_decided_in_this_method": false}, "notes_on_the_results": {"notes": ["Within 1.5 eV of the Fermi level the density of states, per eV and atom and averaged over about 0.1 eV, is highest (2.94) at −1.35 eV. It stays above half of that from −1.83 to −0.68 eV, which reaches beyond those 1.5 eV. Within 1.5 eV of the Fermi level it is lowest (0.28) at +0.50 eV.", "The remaining notes are on the crystal's structure and ground state.", "The magnetic order is undecided, since the lowest states are too close to rank with confidence."]}, "run_times": {"this_property": ["Our DFT code, r²SCAN single point with density of states (20 atoms, 10×10×10 k-mesh, 19×19×19 k-mesh for the density of states, spin-polarised): 20 min on 16 vCPUs (AMD EPYC)."]}}